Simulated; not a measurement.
{"formula": "CrV4S8", "space_group": "P6_3/mmc", "property": "Bader charges", "method": {"name": "r²SCAN, with Bader's analysis of the density", "program": "our DFT code", "known_error": "In our tests on over 100 crystals, our DFT code's and VASP's mean charges of an element differed by 0.01 e in the median, and by about 0.3 e at most, in perchlorates, where our DFT code's match a calculation with all the electrons."}, "notes": ["Sites are numbered by element in the order of the structure's list, and are given only where an element's atoms differ by 0.05 e or more.", "A Bader charge is not an oxidation state: in a salt it's usually smaller, and in an alloy it also counts how the atoms share the space.", "Our own script averages the atoms' charges, and gives any maximum of the density on a bond between two like atoms of a non-metal or metalloid to those atoms.", "The remaining notes are on the crystal's structure and ground state.", "r²SCAN can choose the wrong magnetic order, or give one to a crystal that really has none."], "caution": "The crystal's structure or ground state is in some doubt; see the notes after the results.", "structure": {"cell": {"a": 6.43, "c": 11.896}, "sites": [["Cr", "2a", 0, 0, 0], ["V", "2b", 0, 0, 0.25], ["V", "6h", 0.4925, 0.985, 0.25], ["S", "4f", "1/3", "2/3", 0.1242], ["S", "12k", 0.1662, 0.3324, 0.6277]], "relaxed_in": "r²SCAN", "starting_structure": "a guess, made by putting other elements into another crystal's structure, and relaxing or resizing it with learned potentials"}, "values": {"mean_charges_e": {"Cr": 1.37, "V": 1.44, "S": -0.89}, "charges_of_unlike_sites_e": {"S1": -0.81, "S2": -0.92}, "mean_basin_volumes_Å3": {"Cr": 9.7, "V": 9.2, "S": 20.8}}, "ground_state": {"method": "r²SCAN", "program": "our DFT code", "energy_above_hull_meV_per_atom": 44, "magnetic_order": "antiferromagnetic"}, "notes_on_the_results": {"notes": ["The remaining notes are on the crystal's structure and ground state.", "In its magnetic order, a distortion shifts atoms by up to 0.03 Å, which is averaged out in the structure that is given.", "Calculated moments can open a gap as narrow as this crystal's in one that is really a metal, as r²SCAN's do in TaSe₂, though a real gap may also be wider."]}, "run_times": {"this_property": ["Our DFT code, r²SCAN single point with Bader charges (52 atoms, 160 k-points, spin-polarised): 7.9 min on 16 vCPUs (AMD EPYC)."]}}